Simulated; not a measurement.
{"formula": "UTiO5", "space_group": "C2/c", "property": "orbital make-up of the electronic states", "method": {"name": "r²SCAN, with Löwdin's projections of the states", "program": "our DFT code", "known_error": "In our tests on 61 crystals, our DFT code and VASP agreed within 0.05 eV on a centre and 1 point on a share nine times in ten, but another choice of orbitals often changes a share by 10 to 60% of itself, and typically moves a centre by 0.1 eV, or by 0.3 for an early metal's d and 0.7 for a metal's p."}, "notes": ["Our DFT code projects the states on free atoms' orbitals, made orthogonal by Löwdin's method, and our own script averages over energy, so counts and shares are approximate.", "A shell's centre is the mean energy of the middle 80% of its filled states, over all its element's atoms, and its marks are the means around their 10% and 90% points. Its count includes its share of the bonds, so a formally empty shell has one too.", "What a shell has below the lowest energy that is counted, as in the 2s bands of N, O and F, is left out, so its count can be short.", "Energies are from the valence-band top, and states are counted down to −12 eV. A shell may have gaps between its marks, so its centre is a mean and needn't be a level. Weight in a distant band can pull a mark far out, and the centre too.", "In reality the 5f states of U are much changed by spin–orbit coupling and by correlation, which are left out, so their figures are only a rough guide.", "The shares of the highest filled and the lowest empty state are means over any states that are degenerate with them. Those within 0.3 eV can differ, since a flatter band nearby can outweigh that state.", "The rest of the states lies in shells that aren't named, such as most elements' outer s, or in no orbital, as between the atoms. Most metals' empty p shells aren't projected on, so their neighbours' counts and shares take in part of that weight.", "The d shell of U is wide enough to take in part of the neighbours' states, so its weight in the filled states can be too high.", "The remaining notes are on the crystal's structure and ground state.", "Where empty 5f levels set the gap, that in r²SCAN can be far narrower than a hybrid functional's, and we haven't tested it against measurement.", "With spin–orbit coupling a gap in r²SCAN is usually too narrow, so it needn't be nearer the real one than the gap without."], "values": {"filled_shells": {"U 6d": {"electrons_per_atom": 1.6, "centre_eV": -3.35, "lower_mark_eV": -4.5, "upper_mark_eV": -1.9}, "U 5f": {"electrons_per_atom": 2.4, "centre_eV": -2.06, "lower_mark_eV": -3.4, "upper_mark_eV": -0.8}, "Ti 3d": {"electrons_per_atom": 1.9, "centre_eV": -3.11, "lower_mark_eV": -4.5, "upper_mark_eV": -1.2}, "O 2p": {"electrons_per_atom": 4.6, "centre_eV": -2.3, "lower_mark_eV": -4.2, "upper_mark_eV": -0.5}}, "shares_within_0.3_eV_of_the_valence_band_top_percent": {"O 2p": 86, "U 5f": 7, "Ti 3d": 2, "the rest": 5}, "shares_within_0.3_eV_of_the_conduction_band_bottom_percent": {"U 5f": 92, "Ti 3d": 4, "O 2p": 2}, "shares_of_the_highest_filled_state_percent": {"O 2p": 74, "U 5f": 17, "the rest": 8}, "shares_of_the_lowest_empty_state_percent": {"U 5f": 92, "Ti 3d": 6, "O 2p": 1}}, "structure": {"cell": {"a": 8.607, "b": 6.317, "c": 7.375, "beta": 114.97}, "sites": [["U", "4e", 0, 0.4532, 0.25], ["Ti", "4a", 0, 0, 0], ["O", "4e", 0, 0.077, 0.25], ["O", "8f", 0.013, 0.2992, 0.9667], ["O", "8f", 0.2408, 0.4636, 0.3666]], "relaxed_in": "r²SCAN", "starting_structure": "a guess, made by putting other elements into another crystal's structure, and relaxing or resizing it with learned potentials"}, "ground_state": {"method": "r²SCAN", "program": "our DFT code", "energy_above_hull_meV_per_atom": 0, "magnetic_order": "none"}, "run_times": {"this_property": ["Our DFT code, r²SCAN single point with density of states (14 atoms, 100 k-points, 1,089-point k-mesh for the density of states): 45 s on 16 vCPUs (Intel Xeon)."]}}